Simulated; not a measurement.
{"formula": "CuSiAsS", "space_group": "R3m", "property": "elastic stiffness", "method": {"name": "r²SCAN, from the stresses under strains of about 1% with the atoms relaxed, at 0 K", "program": "dft", "known_error": "In our tests of r²SCAN on semiconductors and insulators without moments, the bulk modulus was typically 6% from the measured one (167 crystals), and the shear modulus 4%, mostly too high (57)."}, "notes": ["The constants are the independent ones, in Voigt's notation, with x along a and y in the plane of a and b.", "The first three moduli are a polycrystal's, as Hill's means of Reuss's and Voigt's bounds, and they give the sound speeds and the Debye temperature. The hydrostatic bulk modulus is a single crystal's, in the limit of zero pressure. The minimum conductivity is Cahill's estimate of what vibrations alone would carry in the same solid fully disordered, at high temperature, and isn't the crystal's.", "An elastically stable crystal can still have unstable vibrations.", "The remaining notes are on the crystal's structure and ground state.", "r²SCAN puts Cu's and Ag's filled d levels too high, so such a compound's gap is typically 0.6 to 1.1 eV too narrow, and can close."], "values": {"bulk_modulus_GPa": 84.5, "shear_modulus_GPa": 45.4, "young_modulus_GPa": 116, "poisson_ratio": 0.27, "elastically_stable": true, "elastic_constants_GPa": {"C11": 154, "C12": 57.9, "C13": 41.4, "C33": 170, "C44": 39.1, "C14": -12.3}, "density_g_per_cm3": 4.34, "hydrostatic_bulk_modulus_GPa": 84.5, "bulk_modulus_bounds_GPa": [84.5, 84.5], "shear_modulus_bounds_GPa": [43.0, 47.8], "universal_anisotropy_index": 0.56, "bulk_over_shear_modulus": 1.86, "young_moduli_along_x_y_z_GPa": [121, 121, 154], "linear_compressibilities_along_x_y_z_per_TPa": [3.94, 3.94, 3.97], "longitudinal_sound_speed_km_per_s": 5.78, "transverse_sound_speed_km_per_s": 3.24, "mean_sound_speed_km_per_s": 3.6, "debye_temperature_K": 402, "minimum_lattice_thermal_conductivity_W_per_m_K": 0.96}, "structure": {"cell": {"a": 3.774, "c": 18.503}, "sites": [["Cu", "3a", 0, 0, 0], ["Si", "3a", 0, 0, 0.4824], ["As", "3a", 0, 0, 0.8708], ["S", "3a", 0, 0, 0.3686]], "relaxed_in": "r²SCAN", "starting_structure": "a guess, made by putting other elements into another crystal's structure, and relaxing or resizing it with learned potentials"}, "ground_state": {"method": "r²SCAN", "program": "dft", "energy_above_hull_meV_per_atom": 0, "magnetic_order": "none"}, "run_times": {"this_property": ["r²SCAN relaxation in a fixed cell for the elastic constants, 4 runs (4 atoms, 20×20×20 k-mesh, 5 steps): 2.2 to 3.1 min each on 16 vCPUs (AMD EPYC), summing to 10 min."]}}